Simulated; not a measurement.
{"series": "Adsorption of the chlorosilanes on hydroxylated rutile SnO₂(110), with 4.7 terminal OH and 4.7 bridging OH per nm²", "what_changes": "the number of Cl", "about": "These values are gathered from the members' own records, and the series may have further members that aren't given here. A pair of members is compared in the methods that have both. The methods disagree on it if two put it in opposite orders, each by more than any stated margin, and it's otherwise too close to tell if one is within that margin. Signs are counted likewise. A percentage is null where the mean size is within the margin. Agreement between methods doesn't show that they're right.", "quantities": [{"quantity": "adsorption energy, in eV", "methods_and_checks": ["Plane-wave PAW DFT, with one adsorbate in a periodic slab's cell. A learned potential proposed the poses, r²SCAN+rVV10 relaxed the best, and the other functionals took its lowest structure, which they relaxed again on metals and left as it was elsewhere, so another form may be lower in them. Each value is for the lowest structure found in which the adsorbate stays whole, counted from the clean slab and the free adsorbate, and is negative for binding. A member that reacted in every start, or in effect in its lowest structure, is missing. Reactions weren't searched for and no barrier was calculated, so a member with no remark on a lower product may be only metastable too. Members can also differ in their cell, as each one's coverage shows, and unlike surfaces in their slab's thickness and in how fully they're ended."], "members": [{"member": "SiH4", "note": "0.8 per nm²; no bond to the surface; its class is unchecked against measurements", "r²SCAN+rVV10": -0.25, "rev-vdW-DF2": -0.21, "RPBE-D3": -0.22, "HSE06-D3": -0.31, "ωB97M-V": -0.27}, {"member": "SiH2Cl2", "note": "0.8 per nm²; no bond to the surface; its class is unchecked against measurements", "r²SCAN+rVV10": -0.44, "rev-vdW-DF2": -0.35, "RPBE-D3": -0.38, "HSE06-D3": -0.52, "ωB97M-V": -0.47}, {"member": "SiHCl3", "note": "0.8 per nm²; no bond to the surface; its class is unchecked against measurements", "r²SCAN+rVV10": -0.48, "rev-vdW-DF2": -0.38, "RPBE-D3": -0.42, "HSE06-D3": -0.58, "ωB97M-V": -0.52}, {"member": "SiCl4", "note": "0.8 per nm²; hydrogen-bonded; its class is unchecked against measurements", "r²SCAN+rVV10": -0.46, "rev-vdW-DF2": -0.37, "RPBE-D3": -0.4, "HSE06-D3": -0.56, "ωB97M-V": -0.49}], "agreement": {"margin": 0.05, "all methods": {"on_each_member's_sign": {"agree": 4, "disagree": 0}, "on_each_pair's_order": {"agree": 3, "disagree": 0, "too_close_to_tell": 3}}, "rev-vdW-DF2 against r²SCAN+rVV10": {"on_each_member's_sign": {"agree": 4, "disagree": 0}, "on_each_pair's_order": {"agree": 3, "disagree": 0, "too_close_to_tell": 3}, "mean_difference": 0.08, "mean_absolute_difference_as_percent_of_the_mean_size": 19.6, "mean_absolute_difference_in_changes_between_members_as_percent_of_their_mean_size": 25.4}, "RPBE-D3 against r²SCAN+rVV10": {"on_each_member's_sign": {"agree": 4, "disagree": 0}, "on_each_pair's_order": {"agree": 3, "disagree": 0, "too_close_to_tell": 3}, "mean_difference": 0.0525, "mean_absolute_difference_as_percent_of_the_mean_size": 12.9, "mean_absolute_difference_in_changes_between_members_as_percent_of_their_mean_size": 12.7}, "HSE06-D3 against r²SCAN+rVV10": {"on_each_member's_sign": {"agree": 4, "disagree": 0}, "on_each_pair's_order": {"agree": 3, "disagree": 0, "too_close_to_tell": 3}, "mean_difference": -0.085, "mean_absolute_difference_as_percent_of_the_mean_size": 20.9, "mean_absolute_difference_in_changes_between_members_as_percent_of_their_mean_size": 19.7}, "ωB97M-V against r²SCAN+rVV10": {"on_each_member's_sign": {"agree": 4, "disagree": 0}, "on_each_pair's_order": {"agree": 3, "disagree": 0, "too_close_to_tell": 3}, "mean_difference": -0.03, "mean_absolute_difference_as_percent_of_the_mean_size": 7.4, "mean_absolute_difference_in_changes_between_members_as_percent_of_their_mean_size": 8.5}}}]}